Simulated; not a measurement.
{"formula": "Ni8In2As", "space_group": "P4/mmm", "property": "orbital make-up of the electronic states", "method": {"name": "r²SCAN, with Löwdin's projections of the states", "program": "our DFT code", "known_error": "In our tests on 61 crystals, our DFT code and VASP agreed within 0.05 eV on a centre and 1 point on a share nine times in ten, but another choice of orbitals often changes a share by 10 to 60% of itself, and typically moves a centre by 0.1 eV, or by 0.3 for an early metal's d and 0.7 for a metal's p."}, "notes": ["Our DFT code projects the states on free atoms' orbitals, made orthogonal by Löwdin's method, and our own script averages over energy, so counts and shares are approximate.", "A shell's centre is the mean energy of the middle 80% of its filled states, over all its element's atoms, and its marks are the means around their 10% and 90% points. Its count includes its share of the bonds, so a formally empty shell has one too.", "Energies are from the Fermi level, and states are counted down to −12 eV, or −17 for In 5s, In 5p, As 4s and As 4p. A shell may have gaps between its marks, so its centre is a mean and needn't be a level. Weight in a distant band can pull a mark far out, and the centre too.", "Densities of states are of both spins, and are converged to about 5%, except beside narrow peaks and in dips. Those at the Fermi level are averaged over about 0.1 eV, so beside a steep edge they take in its tail.", "The rest of the states lies in shells that aren't named, such as most elements' outer s, or in no orbital, as between the atoms. Most metals' empty p shells aren't projected on, so their neighbours' counts and shares take in part of that weight.", "These states are calculated without spin–orbit coupling, which would split In 5p."], "caution": "The crystal's structure or ground state is in some doubt; see the notes after the results.", "values": {"filled_shells": {"Ni 3d": {"electrons_per_atom": 8.9, "centre_eV": -1.66, "lower_mark_eV": -3.2, "upper_mark_eV": -0.5}, "In 5s": {"electrons_per_atom": 1.3, "centre_eV": -6.7, "lower_mark_eV": -8.9, "upper_mark_eV": -2.6}, "In 5p": {"electrons_per_atom": 2.5, "centre_eV": -3.85, "lower_mark_eV": -7.0, "upper_mark_eV": -1.7}, "As 4s": {"electrons_per_atom": 1.6, "centre_eV": -12.74, "lower_mark_eV": -13.5, "upper_mark_eV": -7.9}, "As 4p": {"electrons_per_atom": 3.9, "centre_eV": -5.17, "lower_mark_eV": -6.7, "upper_mark_eV": -2.0}}, "states_at_the_fermi_level_per_eV_per_atom": 0.63, "mean_states_per_eV_per_atom_in_ranges_from_the_fermi_level": {"−1.5 to 0 eV": 2.15, "−0.3 to 0 eV": 0.96, "0 to 0.3 eV": 0.35, "0 to 1.5 eV": 0.41}, "shares_at_the_fermi_level_percent": {"Ni 3d": 86, "In 5p": 3, "As 4p": 3, "In 5s": 3, "the rest": 5}, "states_at_the_fermi_level_per_eV_per_atom_of_its_element": {"Ni 3d": 0.75, "In 5s": 0.092, "In 5p": 0.11, "As 4s": 0.011, "As 4p": 0.2}}, "structure": {"cell": {"a": 3.715, "c": 10.147}, "sites": [["Ni", "2e", 0, 0.5, 0.5], ["Ni", "2g", 0, 0, 0.3231], ["Ni", "4i", 0, 0.5, 0.1357], ["In", "2h", 0.5, 0.5, 0.3176], ["As", "1a", 0, 0, 0]], "relaxed_in": "r²SCAN", "starting_structure": "a guess, made by putting other elements into another crystal's structure, and relaxing or resizing it with learned potentials"}, "ground_state": {"method": "r²SCAN", "program": "our DFT code", "energy_above_hull_meV_per_atom": 33, "magnetic_order": "ferromagnetic", "kind_of_order_is_decided_in_this_method": false}, "notes_on_the_results": {"notes": ["Within 1.5 eV of the Fermi level the density of states, per eV and atom and averaged over about 0.1 eV, is highest (3.73) at −1.00 eV. It stays above half of that from −1.38 to −0.53 eV. Within 1.5 eV of the Fermi level it is lowest (0.28) at +0.25 eV.", "The remaining notes are on the crystal's structure and ground state.", "The magnetic order is undecided, since the lowest states are too close to rank with confidence. DFT often gives a metal weak moments that the real one lacks, so this one's may not be real."]}, "run_times": {"this_property": ["Our DFT code, r²SCAN single point with density of states (11 atoms, 400 k-points, 2,268-point k-mesh for the density of states, spin-polarised): 61 s on 16 vCPUs (AMD EPYC)."]}}